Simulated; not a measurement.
{"series": "Pairs of Li on a site of Al with a defect on a site of N in wurtzite AlN, at the charge -1", "what_changes": "the partner", "about": "These values are gathered from the members' own records, and the series may have further members that aren't given here. A pair of members is compared in the methods that have both. The methods disagree on it if two put it in opposite orders, each by more than any stated margin, and it's otherwise too close to tell if one is within that margin. Signs are counted likewise. A percentage is null where the mean size is within the margin. Agreement between methods doesn't show that they're right.", "quantities": [{"quantity": "the relaxation volume with the Fermi level tied to the valence band's edge, in Å³", "methods_and_checks": ["Plane-wave PAW DFT, from supercells' stresses, with each method on its own lattice. Against measurements, and as a share of their mean size, HSE06 missed the volumes of 12 dopants in Si, Ge, GaAs and diamond by 20% on average, the pressure shifts of 16 levels in Si, Ge, GaAs and InP by 19%, and the traceless dipoles of 6 defects in Si and diamond by 26%, with every clear sign right. Most of those levels' shifts are largely the band's own. No other host was checked, and so no oxide or nitride."], "members": [{"member": "C on a site of N", "HSE06": 6.5, "DD-r²SCAN": 6.5, "r²SCAN": 6.3}, {"member": "O on a site of N", "HSE06": 1.5, "DD-r²SCAN": 1.4, "r²SCAN": 1.3}, {"member": "S on a site of N", "HSE06": 12.8, "DD-r²SCAN": 12.8, "r²SCAN": 12.8}, {"member": "a vacancy of N", "HSE06": 0.6, "DD-r²SCAN": 0.7, "r²SCAN": 0.6}], "agreement": {"margin": 0.7, "all methods": {"on_each_member's_sign": {"agree": 3, "disagree": 0, "too_close_to_tell": 1}, "on_each_pair's_order": {"agree": 5, "disagree": 0, "too_close_to_tell": 1}}, "DD-r²SCAN against HSE06": {"on_each_member's_sign": {"agree": 3, "disagree": 0, "too_close_to_tell": 1}, "on_each_pair's_order": {"agree": 5, "disagree": 0, "too_close_to_tell": 1}, "mean_difference": 0.0, "mean_absolute_difference_as_percent_of_the_mean_size": 0.9, "mean_absolute_difference_in_changes_between_members_as_percent_of_their_mean_size": 1.4}, "r²SCAN against HSE06": {"on_each_member's_sign": {"agree": 3, "disagree": 0, "too_close_to_tell": 1}, "on_each_pair's_order": {"agree": 5, "disagree": 0, "too_close_to_tell": 1}, "mean_difference": -0.1, "mean_absolute_difference_as_percent_of_the_mean_size": 1.9, "mean_absolute_difference_in_changes_between_members_as_percent_of_their_mean_size": 1.9}}}]}